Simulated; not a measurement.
{"formula": "TiMoB3", "space_group": "Cmcm", "property": "plasma frequency and Fermi velocity", "method": {"name": "r²SCAN", "program": "The DFT code and BoltzTraP2 26.3.1", "known_error": "In our tests on 28 metals, its plasma frequencies missed the measured ones by 13% in the median and were mostly too high, most of all in the magnets Fe and FeSn, at 1.7 and 2.6 times the measured."}, "notes": ["BoltzTraP2 interpolated the bands from 981 irreducible k-points. The sums over the Fermi surface are at 300 K, without spin–orbit coupling. The plasma frequency is Drude's, unscreened. All electrons are taken to have one mean free path λ, which isn't calculated. Correlations that make electrons heavier are left out."], "structure": {"cell": {"a": 3.181, "b": 18.969, "c": 3.053}, "sites": [["Ti", "4c", 0, 0.07, 0.25], ["Mo", "4c", 0, 0.7962, 0.25], ["B", "4c", 0, 0.3849, 0.25], ["B", "4c", 0, 0.4773, 0.25], ["B", "4c", 0, 0.6642, 0.25]], "relaxed_in": "r²SCAN", "starting_structure": "a guess, made by putting other elements into another crystal's structure, and relaxing or resizing it with learned potentials"}, "values": {"plasma_frequency_eV": 4.66, "rms_fermi_velocity_1e5_m_per_s": 5.06, "resistivity_times_mean_free_path_1e-16_ohm_m2": 12.2, "lowest_plasma_frequency_eV": 4.34, "highest_plasma_frequency_eV": 4.83, "resistivity_times_mean_free_path_along_best_axis_1e-16_ohm_m2": 11.3, "resistivity_times_mean_free_path_along_worst_axis_1e-16_ohm_m2": 14.3}, "ground_state": {"method": "r²SCAN", "program": "dft", "energy_above_hull_meV_per_atom": 16, "magnetic_order": "none"}, "notes_on_the_results": {"notes": ["The plasma frequency is 4.83 eV along c, 4.79 along b and 4.34 along a, with a root mean square of 4.66. On their own k-mesh, these sums have 0.30 states per eV and atom at the Fermi level.", "The resistivity times λ is 11.3 × 10⁻¹⁶ Ω m² along c, 11.5 along b and 14.3 along a, with a harmonic mean of 12.2."]}, "run_times": {"this_property": ["r²SCAN single point with band energies (10 atoms, 528 k-points, bands at 148 k-points): 16 s on 4 vCPUs (AMD EPYC).", "r²SCAN single point with band energies, 4 runs (10 atoms, 528 k-points): from 8 s (bands at 396 k-points) to 9 s (bands at 320 k-points) on 16 vCPUs, summing to 34 s.", "BoltzTraP2, band interpolation and Boltzmann transport, 3 runs (10 atoms, 4 bands): from 5 s (148 irreducible k-points) to 9 s (981 irreducible k-points) on 4 vCPUs (AMD EPYC), summing to 19 s.", "Together these used 11 vCPU-minutes."]}}